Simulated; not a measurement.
{"formula": "Bi3GaTe6", "space_group": "Cmc2_1", "property": "band gap", "method": {"name": "HSE06, without phonons or spin–orbit coupling, but for the values that name the coupling", "program": "dft", "known_error": "In our tests on 56 compounds of Tl, Pb or Bi, HSE06 without spin–orbit coupling missed the measured gap by 0.5 eV on average, and was usually too wide."}, "notes": ["HSE06's band edges were sought on its k-mesh, at points where the ground state's bands lie at or near their edges, and where its own levels pointed to a narrower gap. So a place that symmetry doesn't fix is usually taken from those bands, and is only rough.", "The change that spin–orbit coupling makes to the gap is from HSE06 made self-consistent with it.", "The gap with the coupling is the one to compare with measurement.", "In our tests on 16 gaps under 4 eV, HSE06 with the coupling was 0.2 eV narrower than measured on average, and it can be 1 eV narrower in an ionic crystal.", "Coordinates of k are in the reciprocal axes of the conventional cell.", "The remaining notes are on the crystal's structure and ground state.", "The ground state's band edges weren't searched for again with spin–orbit coupling, so its gap with that may be too wide. The ground state's two gaps alone don't show whether spin–orbit coupling has inverted the bands."], "caution": "Some of these results are doubtful; see the notes after them.", "structure": {"cell": {"a": 12.314, "b": 15.236, "c": 7.264}, "sites": [["Bi", "4a", 0, 0.0866, 0], ["Bi", "8b", 0.1815, 0.3962, 0.1365], ["Ga", "4a", 0, 0.3033, 0.6771], ["Te", "4a", 0, 0.2762, 0.3264], ["Te", "4a", 0, 0.4586, 0.8352], ["Te", "8b", 0.1675, 0.0411, 0.3157], ["Te", "8b", 0.1652, 0.2297, 0.8521]], "relaxed_in": "r²SCAN+rVV10", "starting_structure": "a guess, made by putting other elements into a known structure and scaling its cell"}, "values": {"band_gap_eV": 0.67, "gap_type": "indirect", "valence_top_at": "near k = (0, 0.77, 0)", "conduction_bottom_at": "near k = (0, 0, 0.43)", "least_direct_gap_eV": 0.95, "least_direct_gap_at": "zone-boundary point k = (0, 1, 0)", "band_gap_with_spin_orbit_eV": 0.33, "least_direct_gap_with_spin_orbit_eV": 0.52}, "ground_state": {"method": "r²SCAN+rVV10", "program": "dft", "energy_above_hull_meV_per_atom": 108, "band_gap_eV": 0.49, "band_gap_with_spin_orbit_eV": 0.22, "magnetic_order": "none"}, "notes_on_the_results": {"notes": ["In so narrow a gap the coupling may have inverted the bands, which this calculation doesn't check.", "The remaining notes are on the crystal's structure and ground state.", "The crystal's relaxation moved far from the starting structure."]}, "run_times": {"this_property": ["HSE06 single point with band energies, 2 runs (20 atoms): 55 s (16 k-points, bands at 6 k-points) and 93 s (3×3×3 k-mesh, bands at 11 k-points) on 32 vCPUs (AMD EPYC).", "HSE06 single point with band energies (20 atoms, 8 k-points, bands at 8 k-points): 81 s on 16 vCPUs (AMD EPYC).", "HSE06+SOC single point with band energies, 2 runs (20 atoms, 3×3×3 k-mesh): 7.8 min (bands at 3 k-points) and 10 min (bands at 5 k-points) on 32 vCPUs (AMD EPYC).", "Together these used 11 vCPU-hours."]}}